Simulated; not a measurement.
{"film": "amorphous In–Al oxide (In:Al = 2:1)", "defect": "one H in an oxygen vacancy", "series": "Single H atoms in oxygen vacancies in amorphous In–Al oxide (In:Al = 2:1), from site to site", "method": "Plane-wave PAW DFT in our DFT code, at the one k-point (¼, ¼, ¼) and at the film's own fixed lattice. r²SCAN found the structures, with the middle of a smooth cutoff at 330 eV in the searches and then at 540 eV. HSE06, DD-PBE0 and HISS are single points at those structures, at 510 eV. DD-PBE0 has 1/ε∞ = 0.284 of exact exchange, by the film's calculated ε∞, and HISS is a double range-separated hybrid. An even number of electrons was relaxed without spin, and then tested for a lower magnetic state in r²SCAN, but in the hybrids only at saddles with a narrow gap. \"HSE06, relaxed\" is no single point, but has each structure converged again in HSE06. At each charge DFT relaxed starting structures about the site, and for a full shell that stayed there a learned potential proposed more. The lowest form at the site was taken, which needn't be the lowest in the cell. Where hops were searched, it then settled, step by step, into any lower minimum that it reaches with its electrons kept, either over less than 0.2 eV or, if that minimum is no hop away, by a way no higher than its lowest hop. Values are for the settled form unless they say otherwise. Only forms with the H on metal were searched, and a hydroxyl beside trapped electrons may lie lower, as one did by 1.1 eV in r²SCAN in a cell of amorphous SnO₂. Further electrons count as the defect's if a metal within 4.2 Å of the H has a good share of them, so their trap may be a new bond beside it. Some starts at −1 moved metals, an O or the H by 1 to 3 Å to make room for one, and how fast such a form arises is unknown. The learned potential followed up only the first round of those starts, and only where that gave a new or lower form. A hop moves an O or H by over 1.5 Å to another site, or changes what an H is bonded to. It keeps any trapped electrons at every minimum and saddle on its way, and in r²SCAN has a barrier back of at least 0.15 eV. Its barrier is r²SCAN's highest saddle over the start, with no zero-point energy or correction for images. Where it has several, those within 0.1 eV of that one were tested too, and some lower ones, as where its prefactor is large. Its rate adds the waiting time over any of them that lengthens the wait by a quarter or more in some method. An untested one may still be the slowest. A rate is along that one way, and counts no time in any minimum but the start. A hop's end may fall further. A single hop may be undone, so these aren't the activation energies of diffusion. Climbing-image nudged elastic bands (NEBs) ran towards the likeliest neighbouring minima. A saddle was sought at each hump, and any that converged was relaxed down both sides, until saddles, or NEBs with no hump, joined the two ends, or a few rounds had run. The lowest hops found are given, with each sort of end in turn. Rates are from harmonic transition-state theory with quantum modes and no thermal expansion, times Skodje and Truhlar's tunnelling factor for a parabolic barrier. A prefactor is one saddle's rate divided by exp(−barrier/kT), so it includes the zero-point energy, which the barrier leaves out. Every method's rate has r²SCAN's prefactor, in which any other mode within 15 cm⁻¹ of zero counts as 15. The modes are the whole cell's, at the lower cutoff. Structures and charges are r²SCAN's. A metal counts as bonded to O and to H within 2.65 and 2.45 Å for In and 2.35 and 2.2 Å for Al. A bond to O is broken or made if it passes that by 0.15 Å on both sides. Coordinates are in Å from the O, the vacant site, the H or the middle of two H.", "film's_making": "The film is modelled by 6 cubic and periodic cells of 150 atoms, with no surface and no hydrogen of their own. They're fully oxidised (In at +3, Al at +3), so no cation dopes them, and they have no carriers. A learned potential cooled each from a melt, at 30 K/ps from 1,900 to 700 K, at no pressure. Its cations began mixed at random, and cells so small can't show whether they would separate. r²SCAN relaxed the cells to zero pressure, though a cube keeps a shear stress, mostly of 1 to 2 GPa, and aged them: it put a vacancy (neutral, and +2) or a proton at each O, or a hydride beside each metal atom, relaxed, undid that and relaxed again, and kept forms that were over 0.04 eV lower with no O–O or metal–metal bond. A wider search can still find lower ones. A sputtered or ALD film isn't made so, and its structure may differ.", "known_errors": "A random sample of defects was repeated, across some tens of amorphous oxides of In or Sn with various other cations. At the same structures, 55 r²SCAN barriers differed in VASP by 0.04 eV (root mean square; 5% of their mean). Against the RPA at the same structures, 227 barriers differed by 14% of their mean in r²SCAN, 8% in HSE06, 7% in DD-PBE0 and 18% in HISS (root mean squares). On average r²SCAN's were 7% lower, and HISS's 7% higher. The following tests are of the same methods in amorphous In–Ga–Zn oxides, and not in this film. At 34 sites r²SCAN's search was repeated with twice the effort and another seed. Of their 50 lowest barriers, 37 stayed within 0.05 eV. The rest moved by a median of 24%, and three several-fold, mostly as the defect began in another form. At the full cutoff and with opposite finite differences, 12 hops' r²SCAN prefactors moved by 0.08 of a decade (root mean square; 20%), but the harmonic approximation itself wasn't tested. Converged again in cells eight times as large, in r²SCAN at the lower cutoff, 61 barriers moved by 0.10 eV (root mean square; 12% of their mean), and most where the defect rearranges the film widely. Nine more had saddles whose filled level lay over r²SCAN's conduction edge or within 0.3 eV of it, and at least four of those ionised. Even with their electrons kept at the defect, the nine fell by 25% on average (17% in HSE06 at those structures), and two by over 75%.", "lab_check": "Nothing that this method gives for defects in this film has been checked against measurements. Against six measured amorphous oxides with Sn or Mg, HSE06's gaps were on average 31% too narrow, and HISS's and DD-PBE0's 12 and 15% off (root mean squares). What follows is of the same method in oxides of In, Ga and Zn alone. We found no measured barrier or rate that is known to be this defect's, so these values are unchecked. Models of films' anneals and transistors' drift that were built on like calculations have missed their tests against measurements.", "cell": {"atoms": "In40 Al20 O90", "side_Å": 12.43, "film's_density_g/cm³": 5.73}, "site": "cell 5, site 149 (In2Al), an O that was chosen at random, apart from its cell's others", "charges": [{"charge": "+1", "start": {"vacant_O_site_in_the_perfect_film": {"its_metals_(and_how_many_O_each_has)": "Al at 1.74 Å (4 O), In at 2.00 Å (5 O), In at 2.22 Å (6 O)", "Bader_charge_e": -1.45, "electron's_potential_energy_over_the_mean_at_O_eV": 0.27}, "hydrogen_is": "H on metal", "hydrogen": [{"nearest_O_Å": 2.305, "its_metals": "Al at 1.77 Å (4 O), In at 1.77 Å (5 O)", "Bader_charge_e": -0.56}]}, "search": "36 relaxations at neighbouring places, 27 NEBs and 33 saddles", "hops": [{"hop": "H moves among the metals", "saddles_on_the_way": 1, "H_moves_Å": [2.75], "film's_change": {"furthest_move": "O by 0.73 Å", "move_over_0.5_Å": "1 O", "bonds_broken": "2 In–O", "bonds_made": "1 In–O"}, "saddle": {"its_unstable_mode_moves_most": "H", "hydrogen": [{"nearest_O_Å": 2.095, "its_metals": "In at 1.77 Å (5 O), In at 2.25 Å (5 O)", "Bader_charge_e": -0.4}], "atoms_within_3.5_Å_of_the_moving_H_xyz": "H 0.00 0.00 0.00; In 1.48 -0.41 0.87; O -1.88 -0.79 -0.47; In -1.39 1.53 -0.87; O 1.78 1.76 0.76; O -0.13 0.99 -2.44; O 0.35 -0.48 2.71; Al -1.12 -2.26 -1.18; O 2.63 -0.30 -0.99; In -1.76 -0.09 2.55; In 1.91 0.98 -2.59; O -0.47 3.39 -0.26; O 0.41 -2.86 -1.91; O 1.15 -2.74 1.83", "imaginary_wavenumber_cm⁻¹": 284}, "end": {"hydrogen_is": "H on metal", "hydrogen": [{"nearest_O_Å": 2.322, "its_metals": "In at 1.94 Å (5 O), In at 1.95 Å (5 O)", "Bader_charge_e": -0.44}]}, "end_over_the_start_eV": {"r²SCAN": 0.71, "HSE06": 0.63, "DD-PBE0": 0.61, "HISS": 0.59, "HSE06, relaxed": 0.62}, "barrier_eV": {"r²SCAN": 0.95, "HSE06": 0.88, "DD-PBE0": 0.87, "HISS": 0.87, "HSE06, relaxed": 0.87}, "barrier's_range_across_methods": {"eV": 0.08, "percent_of_their_mean": 9}, "zero-point_change_eV": -0.01, "rates": {"100 °C": {"prefactor_THz": 28.0, "log10_of_the_rate_per_second": {"r²SCAN": 0.6, "HSE06": 1.6, "DD-PBE0": 1.7, "HISS": 1.6, "HSE06, relaxed": 1.7}, "range_in_decades": 1.1, "H's_rate_over_D's": 1.6}, "250 °C": {"prefactor_THz": 27.0, "log10_of_the_rate_per_second": {"r²SCAN": 4.3, "HSE06": 5.0, "DD-PBE0": 5.1, "HISS": 5.0, "HSE06, relaxed": 5.0}, "range_in_decades": 0.8, "H's_rate_over_D's": 1.4}, "400 °C": {"prefactor_THz": 27.0, "log10_of_the_rate_per_second": {"r²SCAN": 6.3, "HSE06": 6.8, "DD-PBE0": 6.9, "HISS": 6.9, "HSE06, relaxed": 6.9}, "range_in_decades": 0.6, "H's_rate_over_D's": 1.4}}}, {"hop": "from H on metal to a hydroxyl", "saddles_on_the_way": 2, "H_moves_Å": [3.88], "film's_change": {"furthest_move": "O by 1.29 Å", "move_over_0.5_Å": "1 O", "bonds_broken": "2 In–O", "bonds_made": "1 In–O"}, "saddle": {"its_unstable_mode_moves_most": "H", "hydrogen": [{"nearest_O_Å": 1.593, "its_metals": "In at 1.94 Å (4 O), In at 2.03 Å (5 O)", "Bader_charge_e": -0.17}], "atoms_within_3.5_Å_of_the_moving_H_xyz": "H 0.00 0.00 0.00; O 0.94 1.17 -0.53; In -0.99 -0.10 1.66; In -0.07 -1.63 -1.20; In -0.60 1.71 -1.97; O 0.90 0.24 2.56; O -0.41 -0.27 -2.71; O -1.11 2.07 1.44; In 1.50 1.94 1.46; O 2.02 -1.38 -2.13; O 0.18 -3.29 0.47; O -2.10 -2.36 -1.14; O -2.62 1.58 -1.60", "imaginary_wavenumber_cm⁻¹": 1024}, "end": {"hydrogen_is": "a hydroxyl", "hydrogen": [{"nearest_O_Å": 0.975, "next_O_Å": 2.0, "between_those_O_Å": 2.94, "nearest_O's_metals": "In at 2.30 Å (6 O), In at 2.35 Å (6 O), In at 2.39 Å (6 O)", "Bader_charge_e": 0.57}], "trapped_electrons": {"of_the_highest_filled_level": "In with 4 O has 24% (and gains 0.70 e), In with 4 O has 16% (and gains 0.49 e)", "closest_of_those_metals": "In–In at 2.91 Å, against 3.48 in the perfect film"}}, "end_over_the_start_eV": {"r²SCAN": -0.7, "HSE06": -0.87, "DD-PBE0": -0.88, "HISS": -0.88, "HSE06, relaxed": -0.87}, "barrier_eV": {"r²SCAN": 0.98, "HSE06": 1.02, "DD-PBE0": 1.05, "HISS": 1.18, "HSE06, relaxed": 1.02}, "barrier's_range_across_methods": {"eV": 0.2, "percent_of_their_mean": 19}, "zero-point_change_eV": -0.06, "rates": {"100 °C": {"prefactor_THz": 110.0, "log10_of_the_rate_per_second": {"r²SCAN": 0.8, "HSE06": 0.3, "DD-PBE0": -0.1, "HISS": -1.8, "HSE06, relaxed": 0.3}, "range_in_decades": 2.6, "H's_rate_over_D's": 3.0}, "250 °C": {"prefactor_THz": 52.0, "log10_of_the_rate_per_second": {"r²SCAN": 4.3, "HSE06": 3.9, "DD-PBE0": 3.6, "HISS": 2.4, "HSE06, relaxed": 3.9}, "range_in_decades": 1.9, "H's_rate_over_D's": 2.1}, "400 °C": {"prefactor_THz": 38.0, "log10_of_the_rate_per_second": {"r²SCAN": 6.2, "HSE06": 6.0, "DD-PBE0": 5.7, "HISS": 4.8, "HSE06, relaxed": 5.9}, "range_in_decades": 1.5, "H's_rate_over_D's": 1.8}}}, {"hop": "from H on metal to a hydroxyl", "saddles_on_the_way": 1, "H_moves_Å": [2.21], "film's_change": {"furthest_move": "O by 1.07 Å", "move_over_0.5_Å": "1 O and 1 In", "bonds_broken": "2 In–O", "bonds_made": "1 In–O"}, "saddle": {"its_unstable_mode_moves_most": "H", "hydrogen": [{"nearest_O_Å": 1.327, "next_O_Å": 2.65, "between_those_O_Å": 2.83, "nearest_O's_metals": "Al at 1.80 Å (4 O), In at 2.36 Å (6 O), In at 2.42 Å (6 O)", "its_metals": "In at 1.97 Å (4 O), Al at 2.09 Å (4 O), In at 2.21 Å (6 O)", "Bader_charge_e": 0.03}], "atoms_within_3.5_Å_of_the_moving_H_xyz": "H 0.00 0.00 0.00; O -0.41 -0.81 -0.96; In 0.46 1.27 1.44; Al -2.03 -0.26 -0.42; In 1.84 0.05 -1.23; O 1.79 -1.90 0.44; O 0.20 -0.98 2.67; O -2.43 -1.56 0.69; O -2.66 1.27 0.37; O 0.89 1.09 -2.74; O 2.24 2.07 -0.47; In 0.44 -3.01 -0.73; Al 1.63 -1.89 2.19", "imaginary_wavenumber_cm⁻¹": 1158}, "end": {"hydrogen_is": "a hydroxyl", "hydrogen": [{"nearest_O_Å": 1.024, "next_O_Å": 1.53, "between_those_O_Å": 2.55, "nearest_O's_metals": "Al at 1.80 Å (4 O), In at 2.32 Å (6 O), In at 2.62 Å (6 O)", "Bader_charge_e": 0.63}], "trapped_electrons": {"of_the_highest_filled_level": "In with 4 O has 25% (and gains 0.72 e), In with 4 O has 13% (and gains 0.42 e)", "closest_of_those_metals": "In–In at 2.97 Å, against 3.48 in the perfect film"}}, "end_over_the_start_eV": {"r²SCAN": -0.17, "HSE06": -0.28, "DD-PBE0": -0.25, "HISS": -0.13, "HSE06, relaxed": -0.28}, "barrier_eV": {"r²SCAN": 1.07, "HSE06": 1.02, "DD-PBE0": 1.06, "HISS": 1.17, "HSE06, relaxed": 1.03}, "barrier's_range_across_methods": {"eV": 0.15, "percent_of_their_mean": 14}, "zero-point_change_eV": -0.06, "rates": {"100 °C": {"prefactor_THz": 450.0, "log10_of_the_rate_per_second": {"r²SCAN": 0.1, "HSE06": 0.8, "DD-PBE0": 0.3, "HISS": -1.2, "HSE06, relaxed": 0.8}, "range_in_decades": 2.0, "H's_rate_over_D's": 3.7}, "250 °C": {"prefactor_THz": 180.0, "log10_of_the_rate_per_second": {"r²SCAN": 3.9, "HSE06": 4.4, "DD-PBE0": 4.0, "HISS": 3.0, "HSE06, relaxed": 4.4}, "range_in_decades": 1.4, "H's_rate_over_D's": 2.2}, "400 °C": {"prefactor_THz": 120.0, "log10_of_the_rate_per_second": {"r²SCAN": 6.1, "HSE06": 6.4, "DD-PBE0": 6.2, "HISS": 5.3, "HSE06, relaxed": 6.4}, "range_in_decades": 1.1, "H's_rate_over_D's": 1.9}}}]}], "note_on_the_runs": "A run of rough relaxations has up to four, with the time of all and the steps of the longest.", "run_times": ["rough r²SCAN relaxations of a search, in our DFT code, 9 runs (150 atoms): 296 to 914 s each on 4 vCPUs (AMD EPYC, Intel Xeon).", "rough r²SCAN bands, with their saddles and descents, in our DFT code, 27 runs (150 atoms): 257 to 4,586 s each on 4 vCPUs (AMD EPYC, Intel Xeon).", "r²SCAN saddle search and single point, in our DFT code, 3 runs (150 atoms): 163 to 443 s each on 8 vCPUs (AMD EPYC, Intel Xeon).", "single points in HSE06, DD-PBE0, HISS, with the search for lower states, in our DFT code, 6 runs (150 atoms): 453 to 1,068 s each on 16 vCPUs (AMD EPYC, Intel Xeon).", "HSE06 saddle search and single point, in our DFT code, 3 runs (150 atoms): 494 to 833 s each on 16 vCPUs (AMD EPYC, Intel Xeon).", "r²SCAN relaxation and single point, in our DFT code, 3 runs (150 atoms): 148 to 338 s each on 8 vCPUs (AMD EPYC, Intel Xeon).", "HSE06 relaxation and single point, in our DFT code, 3 runs (150 atoms): 330 to 778 s each on 16 vCPUs (AMD EPYC, Intel Xeon).", "the whole cell's rough r²SCAN force constants, by finite differences, in our DFT code, 4 runs (150 atoms): 123 to 187 s each on one H100."]}